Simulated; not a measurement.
{"title": "Electromigration barriers: the Al vacancy in Al3Lu", "crystal": {"formula": "Al3Lu", "structure": "L12", "space group": "Pm-3m (221)", "r²SCAN conventional cell's edges in Å, and its angles": [4.16, 4.16, 4.16, 90.0, 90.0, 90.0]}, "method": "Plane-wave PAW DFT in our DFT code, in a periodic cell of 108 sites, at the perfect crystal's lattice at 0 K, with no spin–orbit coupling or zero-point energy. The learned potential PET-MAD proposed the starting structures, and gives none of the values. Structures and vibrations are r²SCAN's, without spin, with 0.25 eV of Gaussian smearing and k-points about 0.25 Å⁻¹ apart. Energies are single points on an interpolated mesh that is three times as fine, extrapolated from 0.15 eV of smearing to none, each with a search for lower electronic and magnetic states at 0.36 Å⁻¹. PBEsol and RPBE take those structures, scaled to their own volumes of the crystal. The smooth cutoff's middle is 360 eV in r²SCAN and 360 eV in the others. Each energy is corrected to zero pressure, by r²SCAN's stress and bulk modulus.", "lab_check": "This method missed its lab check. The main method differed from the measured values of 12 energies of vacancies' formation and migration by 12% on average; 5 elements' activation energies of self-diffusion by 3% on average; 5 elements' diffusion coefficients at high temperatures by a factor of 6.9 on average (all too low); 7 tracers' activation energies in compounds by 27% on average (5 too high); and 4 tracers' diffusion coefficients in compounds by a factor of 110 on average (all too low). Those are in Al, Co, Cu, Mo, MoSi2, Ni2Si, Ni3Al, NiAl, TiAl and W, and we found no firm value for Ru, Rh or Ir. Only the compounds' tracers were outside our limits. Compounds were taken as exactly stoichiometric, though a slight excess of one element can move their energies by more than these misses.", "our_tests": "In r²SCAN, in five or six crystals of high symmetry, cells of over twice the size moved 24 single defects' formation energies by 2% on average (0.13 eV at most), and 10 vacancies' barriers by 2% (0.08 eV). One of those cells' 9 searches for an interstitial missed its lowest form, by 0.2 eV. Denser k-points moved such energies by under 1% on average, and prefactors by up to threefold. A second search, on another potential, repeated 20 of 20 defects' barriers, and VASP's single points differed on 13 by under 1% on average (0.04 eV at most). A search can still miss a lower form or route. ", "about": "As this defect travels it carries 1 Al atom the other way. A migration barrier is the highest saddle of the lowest route found on which the defect advances without end, over the lowest form that has the same atoms, which needn't lie on that route. How much it carries depends on its number too, so the activation energy adds its formation energy, with atoms taken from or given to the bulk. That is an effective energy at 300 °C, with the chemical potentials that the bulk's single defects set at the exact composition. Rates are from classical harmonic transition-state theory, with the forms in equilibrium with each other, and are poor for barriers under about 0.15 eV. All methods use r²SCAN's vibrations of all the free atoms, in which any mode under 1.0 THz counts as that, but for a saddle's unstable one. Diffusion is that of a walk on the listed hops. A hop with no prefactor of its own takes that of r²SCAN's limiting one, and a form with no vibrations of its own takes the entropy of r²SCAN's lowest. The walk's count of parallel paths can be threefold off. The temperatures stand for a working chip, an accelerated test and the hottest step in making its wiring, at zero pressure. The current's force isn't calculated here. Lengths are in Å, volumes in Å³, charges in e and moments in μB. Bader charges are rough, and are left out where the program found their basins unstable.", "search": {"about": "The potential tried hops of near atoms of either element into an empty site, and of two in a chain where one alone fell back. The defect had to stay within about 5 Å across, with at most three further misplaced atoms or empty sites. It sought no saddle over 7 eV. r²SCAN screened the likely hops by single points, and refined the lowest routes by climbing-image elastic bands.", "on the potential": {"forms": 3, "elastic bands": 3}, "in r²SCAN": {"single points": 4, "relaxations": 1, "elastic bands": 1}}, "effective formation energy of its lowest form, eV": {"r²SCAN": 1.31, "PBEsol": 1.37, "RPBE": 1.12, "spread": "0.25 eV, or 19% of their mean size"}, "supercell": [[12.4798, 0.0, 0.0], [0.0, 12.4798, 0.0], [0.0, 0.0, 12.4798]], "perfect crystal, in r²SCAN": {"Al": {"mean Bader charge": -0.38, "mean Bader volume": 18.9}, "Lu": {"mean Bader charge": 1.15, "mean Bader volume": 15.3}}, "forms, with energies over each method's lowest": [{"form": 1, "energy, eV": {"r²SCAN": 0.0, "PBEsol": 0.0, "RPBE": 0.0}, "in r²SCAN": {"parts": [{"part": "Al vacancy", "neighbours": {"Al": "8 at 2.92", "Lu": "4 at 2.94"}, "neighbours in the perfect cell": {"Al": "8 at 2.94", "Lu": "4 at 2.94"}, "neighbours' mean Bader charges": {"Al": -0.41, "Lu": 1.18}}], "structure": {"elements, in order": "Al80Lu27", "positions": [[2.0728, 2.0801, 0.0241], [2.0729, 0.0238, 2.0801], [0.0001, 2.0799, 6.2089], [2.0729, 2.0797, 4.1358], [2.0769, 0.0009, 6.2353], [0.0001, 2.0801, 10.4307], [2.0821, 2.08, 8.3198], [2.0768, 0.001, 10.4044], [0.0, 6.209, 2.0798], [2.0767, 6.2354, 0.0009], [2.0729, 4.1363, 2.0798], [-0.0001, 6.2394, 6.2393], [2.0768, 6.2353, 4.1589], [2.0767, 4.1589, 6.2353], [-0.0001, 6.2395, 10.4001], [2.0787, 6.2388, 8.3198], [2.0767, 4.159, 10.4042], [0.0, 10.4308, 2.08], [2.0767, 10.4044, 0.001], [2.0821, 8.3198, 2.0799], [0.0001, 10.4002, 6.2394], [2.0769, 10.4043, 4.1589], [2.0787, 8.3198, 6.2387], [-0.0001, 10.4004, 10.4002], [2.0787, 10.401, 8.3198], [2.0788, 8.3199, 10.4008], [4.1907, 2.08, 2.08], [6.2398, 2.08, 0.0013], [6.2401, 0.0016, 2.08], [4.1452, 2.0799, 6.2342], [6.24, 2.0799, 4.1586], [6.24, 0.002, 6.2356], [4.1451, 2.08, 10.4055], [6.2398, 2.08, 8.3198], [6.2399, 0.002, 10.4041], [4.1451, 6.2342, 2.0799], [6.2398, 6.2356, 0.0022], [6.2399, 4.1584, 2.08], [4.1568, 6.2381, 6.238], [6.2399, 6.2355, 4.1576], [6.2399, 4.1579, 6.2355], [4.1567, 6.2382, 10.4016], [6.2398, 6.2399, 8.3198], [6.2398, 4.158, 10.4041], [4.1451, 10.4055, 2.08], [6.2399, 10.4043, 0.0022], [6.2398, 8.3199, 2.0799], [4.1568, 10.4016, 6.238], [6.2401, 10.4042, 4.1577], [6.2399, 8.3199, 6.2398], [4.1568, 10.4016, 10.4016], [6.2398, 10.3999, 8.3198], [6.2398, 8.3199, 10.3999], [8.2893, 2.08, 2.0799], [10.4068, 2.0802, 0.024], [10.407, 0.0238, 2.08], [8.3346, 2.08, 6.2342], [10.4069, 2.08, 4.1357], [10.4031, 0.0011, 6.2354], [8.3344, 2.08, 10.4055], [10.3976, 2.08, 8.3199], [10.4029, 0.0012, 10.4044], [8.3345, 6.2342, 2.08], [10.4029, 6.2355, 0.0009], [10.4068, 4.1363, 2.0798], [8.323, 6.2381, 6.2379], [10.4029, 6.2353, 4.1589], [10.4029, 4.1589, 6.2352], [8.3229, 6.2382, 10.4016], [10.4008, 6.2388, 8.3197], [10.4029, 4.1589, 10.4043], [8.3347, 10.4056, 2.0799], [10.4029, 10.4045, 0.001], [10.3976, 8.3198, 2.0799], [8.3232, 10.4016, 6.238], [10.4031, 10.4042, 4.1589], [10.4009, 8.3198, 6.2387], [8.3229, 10.4017, 10.4016], [10.4009, 10.401, 8.3198], [10.4008, 8.32, 10.4008], [0.0, 0.0014, 0.0014], [-0.0001, 0.0013, 4.1587], [0.0, 0.0087, 8.3199], [0.0, 4.1588, 0.0011], [0.0, 4.1585, 4.1585], [-0.0001, 4.1512, 8.3197], [-0.0001, 8.32, 0.0086], [0.0, 8.3197, 4.1512], [0.0, 8.3199, 8.3198], [4.162, 0.0006, 0.0006], [4.1623, 0.0005, 4.1594], [4.1619, -0.0002, 8.3198], [4.1621, 4.1594, 0.0005], [4.162, 4.1593, 4.1593], [4.1618, 4.1602, 8.3198], [4.1618, 8.3199, -0.0002], [4.1618, 8.3199, 4.16], [4.1587, 8.3198, 8.3198], [8.3177, 0.0007, 0.0005], [8.3179, 0.0005, 4.1594], [8.3179, -0.0001, 8.3198], [8.3176, 4.1595, 0.0005], [8.3177, 4.1594, 4.1593], [8.3178, 4.1602, 8.3198], [8.3179, 8.3199, -0.0001], [8.3179, 8.3199, 4.16], [8.3209, 8.3199, 8.3198]]}}}], "hops, with energies likewise": [{"hop": 1, "from form": 1, "to form": 1, "moves": ["Al goes 2.9 Å along about ⟨10-1⟩, from Al's site to Al's site"], "saddle, eV": {"r²SCAN": 0.92, "PBEsol": 0.9, "RPBE": 0.76}, "r²SCAN Vineyard prefactor from form 1, THz": 6.0}], "directions": {"in any direction": {"the hops in one period of r²SCAN's route, each in some orientation and sense": [1, 1], "limiting hop": {"r²SCAN": 1, "PBEsol": 1, "RPBE": 1}, "migration barrier, eV": {"r²SCAN": 0.92, "PBEsol": 0.9, "RPBE": 0.76, "spread": "0.16 eV, or 19% of their mean size"}, "activation energy, with its formation, eV": {"r²SCAN": 2.24, "PBEsol": 2.26, "RPBE": 1.88, "spread": "0.38 eV, or 18% of their mean size"}, "r²SCAN migration volume": 4.0, "r²SCAN barrier in the fixed cell, with the structures' own k-points and smearing, eV": {"our DFT code": 0.93, "VASP's single points on our DFT code's structures": 0.91}, "rates": {"r²SCAN unstable mode, i THz": 3.5, "r²SCAN Vineyard prefactor from form 1, in the fixed cell, THz": 6.0, "prefactor with thermal expansion, as used, THz": 18.0, "log10 of the passages over one such saddle each way, per second, over the number of defects in the lowest form": {"100 °C": {"r²SCAN": 0.8, "PBEsol": 1.2, "RPBE": 2.9, "spread": 2.1}, "300 °C": {"r²SCAN": 5.1, "PBEsol": 5.4, "RPBE": 6.5, "spread": 1.4}, "400 °C": {"r²SCAN": 6.3, "PBEsol": 6.6, "RPBE": 7.5, "spread": 1.2}}}, "log10 of the defect's own diffusion coefficient at 300 °C, in cm²/s": {"r²SCAN": -9.8, "PBEsol": -9.6, "RPBE": -8.4}, "limiting saddle, in r²SCAN": {"moving atoms": [{"element": "Al", "off the straight line": 0.46, "neighbours": {"Al": "2 at 2.56, 2 at 2.90", "Lu": "2 at 2.89"}, "Bader charge": -0.66, "Bader volume": 24.4}], "structure": {"elements, in order": "Al80Lu27", "positions": [[1.3749, 2.08, 1.3749], [2.1049, -0.262, 2.1049], [-0.0059, 2.08, 6.2034], [2.1161, 2.0799, 4.1782], [2.0723, 0.0057, 6.2268], [0.0225, 2.08, 10.442], [2.0765, 2.08, 8.2855], [2.0654, 0.0099, 10.3958], [-0.041, 6.2461, 2.0722], [2.0722, 6.2461, -0.041], [2.1048, 4.422, 2.1048], [-0.0023, 6.2258, 6.2276], [2.0712, 6.2566, 4.1934], [2.0723, 4.1543, 6.2268], [-0.009, 6.2444, 10.3817], [2.0737, 6.2345, 8.3256], [2.0654, 4.15, 10.3959], [-0.041, 10.3936, 2.0723], [2.0723, 10.3936, -0.041], [2.0763, 8.3198, 2.0763], [-0.0023, 10.4139, 6.2276], [2.0712, 10.3831, 4.1934], [2.0783, 8.3198, 6.245], [-0.009, 10.3953, 10.3817], [2.0737, 10.4052, 8.3256], [2.0734, 8.3199, 10.3811], [4.1782, 2.0799, 2.1161], [6.2034, 2.08, -0.0059], [6.2268, 0.0056, 2.0723], [4.1645, 2.0799, 6.2371], [6.2371, 2.0799, 4.1645], [6.2416, -0.0029, 6.2416], [4.1288, 2.08, 10.3949], [6.2308, 2.08, 8.3388], [6.2233, 0.0037, 10.4082], [4.1934, 6.2565, 2.0712], [6.2276, 6.2258, -0.0023], [6.2268, 4.1543, 2.0723], [4.1635, 6.2403, 6.2464], [6.2464, 6.2403, 4.1634], [6.2416, 4.1628, 6.2416], [4.1562, 6.2302, 10.4016], [6.237, 6.2375, 8.3229], [6.2233, 4.1562, 10.4082], [4.1934, 10.3831, 2.0712], [6.2276, 10.4139, -0.0023], [6.245, 8.3198, 2.0782], [4.1634, 10.3993, 6.2464], [6.2464, 10.3994, 4.1634], [6.242, 8.3198, 6.242], [4.1562, 10.4095, 10.4016], [6.237, 10.4022, 8.323], [6.2335, 8.3198, 10.3944], [8.2855, 2.08, 2.0765], [10.442, 2.08, 0.0225], [10.3959, 0.0099, 2.0654], [8.3388, 2.08, 6.2308], [10.3949, 2.08, 4.1288], [10.4082, 0.0037, 6.2233], [8.3288, 2.08, 10.4009], [10.4009, 2.08, 8.3288], [10.3968, 0.0087, 10.3968], [8.3256, 6.2345, 2.0737], [10.3817, 6.2444, -0.009], [10.3959, 4.15, 2.0654], [8.323, 6.2375, 6.237], [10.4016, 6.2302, 4.1562], [10.4082, 4.1562, 6.2233], [8.315, 6.2344, 10.3977], [10.3977, 6.2344, 8.315], [10.3968, 4.1513, 10.3968], [8.3256, 10.4052, 2.0737], [10.3817, 10.3953, -0.009], [10.3811, 8.3199, 2.0734], [8.323, 10.4022, 6.237], [10.4016, 10.4095, 4.1562], [10.3944, 8.3198, 6.2335], [8.3151, 10.4052, 10.3977], [10.3977, 10.4052, 8.3151], [10.3924, 8.3198, 10.3924], [-0.007, -0.0423, -0.007], [0.0115, 0.0245, 4.1159], [-0.0037, 0.0112, 8.3123], [-0.007, 4.2023, -0.007], [0.0115, 4.1354, 4.1159], [-0.0037, 4.1488, 8.3123], [-0.0089, 8.3199, -0.0089], [-0.0093, 8.3198, 4.1593], [-0.008, 8.3198, 8.3041], [4.1159, 0.0246, 0.0115], [4.1756, -0.0239, 4.1756], [4.156, 0.0007, 8.312], [4.1159, 4.1354, 0.0115], [4.1756, 4.1838, 4.1756], [4.156, 4.1592, 8.312], [4.1593, 8.3198, -0.0093], [4.1639, 8.3198, 4.1639], [4.1588, 8.3198, 8.3185], [8.3123, 0.0112, -0.0037], [8.312, 0.0007, 4.156], [8.3163, 0.0013, 8.3163], [8.3123, 4.1488, -0.0037], [8.312, 4.1592, 4.156], [8.3163, 4.1586, 8.3163], [8.3041, 8.3198, -0.008], [8.3185, 8.3198, 4.1588], [8.3193, 8.3198, 8.3193]]}}}}, "for reference, copper's vacancy, calculated alike": {"migration barrier, eV": {"r²SCAN": 0.81, "PBEsol": 0.82, "RPBE": 0.69}, "activation energy, with its formation, eV": {"r²SCAN": 1.96, "PBEsol": 2.07, "RPBE": 1.68}}, "run_times": ["r²SCAN relaxation of the crystal, and its stresses in each functional, in our DFT code (4 atoms): 30 s on 16 vCPUs (AMD EPYC).", "r²SCAN relaxation in our DFT code (108 atoms): 10 s on 16 vCPUs (AMD EPYC).", "r²SCAN single point, with a search for lower electronic states, in our DFT code (108 atoms): 158 s on 16 vCPUs (AMD EPYC).", "PBEsol single point, with a search for lower electronic states, in our DFT code, 3 runs (107 to 108 atoms): 10 to 12 s each on one H200.", "RPBE single point, with a search for lower electronic states, in our DFT code, 3 runs (107 to 108 atoms): 10 to 11 s each on one H200.", "r²SCAN vibrations in our DFT code, 4 runs (107 to 108 atoms): 9 to 145 s each on one H200.", "search for forms and paths on a learned potential (107 atoms): 149 s on 16 vCPUs (AMD EPYC).", "r²SCAN single points on proposed structures in our DFT code (107 atoms): 10 s on one H200.", "r²SCAN relaxation in our DFT code (107 atoms): 13 s on one H200.", "r²SCAN climbing-image elastic band in our DFT code (107 atoms): 18 s on one H200.", "r²SCAN single point, with a search for lower electronic states, in our DFT code, 2 runs (107 atoms): 12 s each on one H200."]}